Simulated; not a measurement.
{"property": "nucleation of a metal on a surface: a small cluster, flat against heaped", "metal": "Bi", "atoms": 4, "substrate": "bare tetragonal W₂N(001), of the β-Mo₂N type", "series": ["Bi clusters on bare tetragonal W₂N(001), of the β-Mo₂N type, by the number of atoms", "Clusters of 4 atoms on bare tetragonal W₂N(001), of the β-Mo₂N type, by the metal", "Clusters of 4 Bi atoms, by the substrate"], "slab": "The slab was cut from the bulk crystal, with 4 atomic layers. The lowest 2 are held at the bulk's places. Its cell has 96 atoms. This ordered crystal is a model of the cubic phase, whose N atoms are disordered. So a structure in which the slab's atoms have moved far can count some of that gain as binding.", "method": "Plane-wave PAW DFT, with a dipole correction, a 3×3 k-mesh and 0.15 eV of Gaussian smearing, from which the energies are extrapolated to none. PBEsol (cutoff 510 eV) chose the structures. r²SCAN+rVV10 (510 eV) and RPBE (510 eV) relaxed those again wherever they give a value, with no wider search. All are on r²SCAN+rVV10's lattice. In the DFT code each final energy had a search for lower electronic states with collinear spins, which doesn't try every magnetic order. There is no spin–orbit, zero-point or thermal term, and no vibrations were calculated. The free atom is in each method's lowest state, which needn't be the real atom's.", "search": "The learned potentials PET-MAD-S v1.6.0 and PET-OMat-S v1.0.0 (with D3) and a third one relaxed 450 random, grown and altered starts, and any that split or came within 4.3 Å of its periodic image was dropped. PBEsol at 450 eV on a 2×2 k-mesh shifted off Γ began to relax 15 of their low structures, and went on with 6, of which 3 had the full settings. A potential also chose some of the relaxations' steps, but every structure here ends on DFT's own forces (at most 0.06 eV/Å, or 0.08 in the other relaxed methods).", "definitions": "A cluster is heaped if an atom sits on top of others, or stands over 1.2 Å above one and clearly further from the slab, so an upright one counts. Any other is called flat, and can be tilted, puckered or even three-dimensional. Either may be a saddle. One under which a bond of the slab has parted counts apart, as reacted. Reactions, alloying and defects weren't searched for. But for their difference, the energies are of the lower of flat and heaped, and a positive binding is a gain.", "known_errors": "This method missed our own marks against measurements. In r²SCAN+rVV10, dimers' binding on metals had a median error of 47% (0.09 eV; always guessing the measured median gives 34%), too strong in 6 of 14, with the right sign in 10 of 11 changes over 0.1 eV. Lone atoms' binding, nearly all on metals, had a median error of 26% (0.53 eV; always guessing the measured median gives 15%), too strong in 21 of 26, with the right sign in 48 of 62 changes over 0.1 eV. Whether the flat cluster of six is the lower gave the observed wetting in 50 of 59 pairs, and wrongly said 'wets' in 9 and 'does not wet' in 0, while guessing that metals alone are wetted gets 50. No nitride, silica or passivated face was among these. A search of twice the effort from another seed, on 25 random pairs of this sort, ended over 0.1 eV lower for 8 of 129 structures and as much higher for 1 (by at most 1.2 eV, or 11% of that one's binding against free atoms). It found 6 forms that the first hadn't, and missed 3. With a denser mesh (and a metal one layer thicker) or a wider sheet, the binding per atom of 12 clusters of four against free atoms moved by at most 0.09 eV (2%). Heaped less flat moved by at most 0.11 eV (10% of its mean size), but for one case whose new search missed the lowest heap, by 2.0 eV.", "doubts": ["Some of these results are doubtful; see the notes after them."], "energies_eV": {"heaped less flat, for the whole cluster (positive if flat is lower)": {"PBEsol": 3.43}, "binding per atom, against lone adatoms": {"PBEsol": -0.54}, "binding of the last atom, against a lone adatom": {"PBEsol": -0.47}, "binding per atom, against free atoms": {"PBEsol": 4.26}}, "changes_of_form": ["In r²SCAN+rVV10 the flat cluster fell apart.", "In RPBE the flat cluster fell apart."], "structures_in_PBEsol": {"surface_cell_ang": [[12.1, 0.0], [0.0, 12.1]], "flat": {"shape": "planar", "raised_atoms": 0, "distances_between_neighbours_ang": [2.98, 3.41, 3.9], "each_atom's_nearest_in_the_slab_ang": ["W 2.92, W 2.96, W 3.01, W 3.04", "N 2.83, W 2.89, W 3.16", "W 2.84, W 2.87, N 3.18", "W 2.95, W 2.97, W 2.98, W 3.07"], "heights_over_the_clean_slab's_highest_atom_but_H_ang": [1.84, 2.28, 2.04, 1.86], "largest_move_of_a_slab_atom_but_H_ang": 0.37, "bader_charge_e": -0.43, "atoms'_Hirshfeld_moments_muB": [0.0, 0.0, 0.0, 0.0], "moment_of_the_cell_muB": 0.0, "work_function_eV": 4.14, "binding_within_the_cluster_lifted_off_and_frozen_eV": 4.08, "binding_of_that_frozen_cluster_to_the_slab_eV": 12.98, "distance_to_its_periodic_image_ang": 5.3, "atoms_from_its_middle_ang": ["Bi 0.63 -3.42 -0.17", "Bi 0.93 0.45 0.28", "Bi 0.77 3.41 0.03", "Bi -2.34 -0.44 -0.14"], "nearest_slab_atoms_ang": ["N 0.60 -0.49 -2.37", "W 2.10 4.15 -2.36", "W -0.91 3.98 -2.22", "W 2.21 1.28 -2.18", "W 2.17 -4.80 -2.23", "W -3.81 1.04 -2.22", "W -1.04 -2.11 -2.22", "W -0.83 0.99 -2.29", "W 2.06 -1.93 -2.36", "W -0.81 -4.95 -2.36", "W -3.92 -1.88 -2.34", "N 0.64 5.65 -2.22"]}, "heaped": {"shape": "planar", "raised_atoms": 2, "distances_between_neighbours_ang": [2.75, 3.04, 3.04], "each_atom's_nearest_in_the_slab_ang": ["W 2.91, W 2.93, W 2.99, W 3.01", "W 5.14", "W 2.91, W 2.93, W 2.99, W 3.01", "W 5.13"], "heights_over_the_clean_slab's_highest_atom_but_H_ang": [1.79, 4.74, 1.79, 4.74], "largest_move_of_a_slab_atom_but_H_ang": 0.15, "bader_charge_e": -0.45, "atoms'_Hirshfeld_moments_muB": [0.0, 0.0, 0.0, 0.0], "moment_of_the_cell_muB": 0.0, "work_function_eV": 4.05, "binding_within_the_cluster_lifted_off_and_frozen_eV": 6.15, "binding_of_that_frozen_cluster_to_the_slab_eV": 7.48, "distance_to_its_periodic_image_ang": 9.6, "atoms_from_its_middle_ang": ["Bi 1.51 -1.49 -1.47", "Bi -0.98 0.97 1.47", "Bi -1.48 1.50 -1.47", "Bi 0.96 -0.98 1.47"], "nearest_slab_atoms_ang": ["W -0.06 -0.07 -3.48", "W -2.98 2.98 -3.50", "W 2.99 -2.99 -3.50", "W -0.01 2.98 -3.62", "W 2.99 -0.02 -3.62", "W 0.04 -3.02 -3.61", "W -3.01 0.03 -3.61"]}}, "lone_adatom": {"binding_against_the_free_atom_eV": {"PBEsol": 4.81, "r²SCAN+rVV10": 4.58, "RPBE": 3.77}, "in_PBEsol": {"each_atom's_nearest_in_the_slab_ang": ["W 2.91, W 2.91, W 3.00, W 3.00"], "heights_over_the_clean_slab's_highest_atom_but_H_ang": [1.81], "largest_move_of_a_slab_atom_but_H_ang": 0.07, "bader_charge_e": -0.24, "atoms'_Hirshfeld_moments_muB": [0.0], "moment_of_the_cell_muB": 0.0, "work_function_eV": 4.14}}, "free_atom's_unpaired_electrons": {"PBEsol": 3.0, "r²SCAN+rVV10": 3.0, "RPBE": 3.0}, "clean_slab_in_PBEsol": {"work_function_eV": 4.0}, "other_runs": "Those of the lone adatom, the clean slab and the other references are in this pair's record of two atoms, and each smaller cluster's in its own.", "notes_on_the_results": {"doubts": ["The program questioned the state or energy of the flat cluster in r²SCAN+rVV10 (unconfirmed_state).", "The clean slab is magnetic in r²SCAN+rVV10, which may be an artefact, and the energies there include whatever of that magnetism the metal quenches."]}, "run_times": ["relaxations with a learned potential, and not DFT, 5 runs (100 atoms): 1 to 13 s each on one shared H100.", "search for a cluster's structures on the learned potential PET-MAD-S v1.6.0 (100 atoms): 548 s on 8 vCPUs (Intel Xeon).", "search for a cluster's structures on the learned potential PET-OMat-S v1.0.0 (100 atoms): 401 s on 8 vCPUs (Intel Xeon).", "PBEsol points of a first look at a cluster, in the DFT code, 4 runs (100 atoms): 87 to 177 s each on 8 vCPUs (AMD EPYC, AMD EPYC 9755).", "PBEsol points of a first look at a cluster (first steps chosen on PET-MAD-S v1.6.0, corrected to them), in the DFT code, 6 runs (100 atoms): 118 to 317 s each on 8 vCPUs (AMD EPYC, AMD EPYC 9755, Intel Xeon).", "PBEsol points of a first look at a cluster (first steps chosen on PET-OMat-S v1.0.0, corrected to them), in the DFT code, 5 runs (100 atoms): 111 to 160 s each on 8 vCPUs (AMD EPYC, AMD EPYC 9755, Intel Xeon).", "PBEsol points that relax a cluster (first steps chosen on PET-OMat-S v1.0.0, corrected to them), in the DFT code, 2 runs (100 atoms): 155 to 230 s each on 8 vCPUs (AMD EPYC, AMD EPYC 9755).", "PBEsol points that relax a cluster, in the DFT code (100 atoms): 106 s on 8 vCPUs (AMD EPYC).", "PBEsol points that relax a cluster (first steps chosen on PET-MAD-S v1.6.0, corrected to them), in the DFT code, 2 runs (100 atoms): 233 to 2,485 s each on 8 vCPUs (Intel Xeon).", "PBEsol points that relax a cluster, with the search for lower states (first steps chosen on PET-OMat-S v1.0.0, corrected to them), in the DFT code, 2 runs (100 atoms): 273 to 1,266 s each on 32 vCPUs (AMD EPYC, Intel Xeon).", "PBEsol points that relax a cluster, with the search for lower states (first steps chosen on PET-MAD-S v1.6.0, corrected to them), in the DFT code (100 atoms): 838 s on 32 vCPUs (AMD EPYC 9755).", "r²SCAN+rVV10 points that relax a cluster, with the search for lower states (first steps chosen on PET-OMat-S v1.0.0, corrected to them), in the DFT code (100 atoms): 3,439 s on 32 vCPUs (AMD EPYC).", "RPBE points that relax a cluster, with the search for lower states (first steps chosen on PET-OMat-S v1.0.0, corrected to them), in the DFT code (100 atoms): 728 s on 32 vCPUs (Intel Xeon).", "PBEsol single points of a cluster lifted off its slab, with the search for lower states, in the DFT code, 2 runs (4 atoms): 37 to 52 s each on 8 vCPUs (AMD EPYC 9755, Intel Xeon).", "r²SCAN+rVV10 points that relax a cluster, with the search for lower states (first steps chosen on PET-MAD-S v1.6.0, corrected to them), in the DFT code (100 atoms): 2,217 s on 32 vCPUs (AMD EPYC).", "RPBE points that relax a cluster, with the search for lower states (first steps chosen on PET-MAD-S v1.6.0, corrected to them), in the DFT code (100 atoms): 1,160 s on 32 vCPUs (Intel Xeon)."]}